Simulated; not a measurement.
{"formula": "AgS2O7", "space_group": "P-1", "property": "orbital make-up of the electronic states", "method": {"name": "r²SCAN, with Löwdin's projections of the states", "program": "our DFT code", "known_error": "In our tests on 61 crystals, our DFT code and VASP agreed within 0.05 eV on a centre and 1 point on a share nine times in ten, but another choice of orbitals often changes a share by 10 to 60% of itself, and typically moves a centre by 0.1 eV, or by 0.3 for an early metal's d and 0.7 for a metal's p."}, "notes": ["Our DFT code projects the states on free atoms' orbitals, made orthogonal by Löwdin's method, and our own script averages over energy, so counts and shares are approximate.", "A shell's centre is the mean energy of the middle 80% of its filled states, over all its element's atoms, and its marks are the means around their 10% and 90% points. Its count includes its share of the bonds, so a formally empty shell has one too.", "Energies are from the valence-band top, and states are counted down to −12 eV. A shell may have gaps between its marks, so its centre is a mean and needn't be a level. Weight in a distant band can pull a mark far out, and the centre too.", "The shares of the highest filled and the lowest empty state are means over any states that are degenerate with them. Those within 0.3 eV can differ, since a flatter band nearby can outweigh that state.", "The rest of the states lies in shells that aren't named, such as most elements' outer s, or in no orbital, as between the atoms. Most metals' empty p shells aren't projected on, so their neighbours' counts and shares take in part of that weight.", "The remaining notes are on the crystal's structure and ground state.", "r²SCAN can choose the wrong magnetic order, or give one to a crystal that really has none."], "caution": "Some of these results are doubtful; see the notes after them.", "structure": {"cell": {"a": 5.218, "b": 6.884, "c": 8.715, "alpha": 90.74, "beta": 94.06, "gamma": 102.46}, "sites": [["Ag", "1a", 0, 0, 0], ["Ag", "1h", 0.5, 0.5, 0.5], ["S", "2i", 0.0433, 0.6344, 0.2548], ["S", "2i", 0.3224, 0.7462, 0.7933], ["O", "2i", 0.086, 0.2981, 0.6223], ["O", "2i", 0.1303, 0.8726, 0.8017], ["O", "2i", 0.1375, 0.779, 0.1398], ["O", "2i", 0.1796, 0.5267, 0.8507], ["O", "2i", 0.2483, 0.5256, 0.2978], ["O", "2i", 0.3626, 0.7233, 0.6301], ["O", "2i", 0.451, 0.2048, 0.1009]], "relaxed_in": "r²SCAN", "starting_structure": "a guess, made by putting other elements into another crystal's structure, and relaxing or resizing it with learned potentials"}, "values": {"filled_shells": {"Ag 4d": {"electrons_per_atom": 9.4, "centre_eV": -2.42, "lower_mark_eV": -4.9, "upper_mark_eV": -0.8}, "S 3p": {"electrons_per_atom": 1.3, "centre_eV": -6.85, "lower_mark_eV": -11.2, "upper_mark_eV": -3.2}, "O 2p": {"electrons_per_atom": 4.8, "centre_eV": -3.53, "lower_mark_eV": -7.6, "upper_mark_eV": -1.0}}, "shares_within_0.3_eV_of_the_valence_band_top_percent": {"O 2p": 63, "Ag 4d": 33, "S 3p": 1, "the rest": 4}, "shares_within_0.3_eV_of_the_conduction_band_bottom_percent": {"Ag 4d": 50, "O 2p": 43, "S 3p": 1, "the rest": 6}, "shares_of_the_highest_filled_state_percent": {"O 2p": 66, "Ag 4d": 30, "S 3p": 1, "the rest": 4}, "shares_of_the_lowest_empty_state_percent": {"Ag 4d": 53, "O 2p": 39, "S 3p": 1, "the rest": 7}}, "ground_state": {"method": "r²SCAN", "program": "our DFT code", "energy_above_hull_meV_per_atom": 0, "magnetic_order": "ferrimagnetic"}, "notes_on_the_results": {"notes": ["What a shell has below the lowest energy that is counted, as in the 2s bands of N, O and F, is left out, so its count can be short. That limit may run through a band here, so the marks and centres of S 3p may depend on it.", "The remaining notes are on the crystal's structure and ground state.", "Its opposed Ag moments are equal, as in an antiferromagnet, and it counts as ferrimagnetic only because no symmetry relates their sites.", "Without a U, the gap in r²SCAN of a compound with moments on an open d shell can be several times too narrow."]}, "run_times": {"this_property": ["Our DFT code, r²SCAN single point with density of states (20 atoms, 120 k-points, 693-point k-mesh for the density of states, spin-polarised): 1.9 min on 16 vCPUs (AMD EPYC)."]}}